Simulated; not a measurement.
{"reaction": "Hf(N(CH3)2)3Cp + N2H4 → Hf(N(CH3)2)3(NH2NH) + CpH", "what": "Protolysis in the gas: the NH2NH of N2H4 takes the place of Cp on Hf, and that leaves with its H.", "abbreviations": {"CpH": "cyclopentadiene, C5H6", "Cp": "cyclopentadienyl, C5H5"}, "about": "One reaction of two uncharged molecules in the gas. The first is a precursor for atomic layer or chemical vapour deposition, a fragment of one or the product of its earlier exchanges, and the other a co-reactant, etchant, by-product or radical that it may meet. Such reactions run where doses overlap, and are only analogues of those on a surface. The reaction was listed by rule, so the same pair may react faster in another way, and its molecules may never have been made. Each is taken as a monomer, though some, such as BH3 and many of Al's, dimerise. Formulas show which atoms are joined, and no multiple bonds.", "method": {"program": "PySCF 2.15.1, in Gaussian basis sets with density fitting. Elements beyond Kr have scalar-relativistic core potentials, and lighter ones no relativity.", "search": "The learned potential OrbMol-v2 searched each molecule's shapes, conformers and spins. It sought the path from random guesses with the bonds half made, and by drawing the free molecules together, and followed each saddle down on both sides. Isomers of one complex are taken to interconvert freely.", "structures": "The lowest few forms of each molecule and the lowest path's saddles were relaxed in ωB97X-D3(BJ), in def2-TZVP with def2-SVP on C and H. So were that path's intermediates, and the reactants' complex and the deepest one where the potential binds them by over 34 kJ/mol, in one whole spin. That functional also gave the harmonic vibrations (by finite differences), the dipoles, the Mayer bond orders and the Hirshfeld charges, whose free atoms are spherical, spin-restricted Hartree–Fock ones.", "energies": "Single points on those structures in def2-TZVPD, with no counterpoise correction. ωB97M-V is the main method, and each molecule has the spin that is lowest in it. Open shells are unrestricted, and so is a singlet saddle, pair's complex or molecule with a partly filled d shell, where ωB97X-D3(BJ) finds that lower. Those states were tested for stability only in that functional, from which the others start. The d⁰ molecules of Cr, Ru and Os were tested too, unless a doubt says otherwise, but are taken as open shells only where all four functionals prefer that by 8 kJ/mol or more, since exact exchange favours it. Other singlet molecules are restricted and untested. r²SCAN has no exact exchange, and usually puts barriers too low. Spin–orbit coupling is left out, but for the levels of free O, OH and halogen atoms, which are from separate first-order PBE0 runs in our DFT code.", "thermal_terms": "Ideal gases at 1 bar, of rigid rotors with unscaled harmonic vibrations, each in one conformer. The entropy of modes under about 100 cm⁻¹ is damped by Grimme's formula. All the methods share these terms.", "rates": "Transition-state theory from the free reactants over each saddle, with Eckart's tunnelling. That is in series with their meeting, as hard spheres 5 Å across, and with the products' parting, by detailed balance with such a meeting (or for a single product, with its falling apart at kT/h). They're forward rates, in the limit of high pressure, with any complex in a steady state. An error of 10 kJ/mol changes one eightfold at 300 °C. The shared entropies' error can be tenfold too, and isn't in the spread."}, "known_errors": ["Against measurements on small molecules, ωB97M-V missed three of our five marks. Its reaction enthalpies are off by 7 kJ/mol on average (8%) in 27 cases with no transition metal, which passed, and by 20 (24%) in 14 with one, which missed. Its 16 rates of abstraction are off threefold on average, which passed. Its 12 other rates are off twentyfold, and their changes between like cases by 106%, which missed. The worst are its only two of transition metals: Ti(NMe2)4 with NH3 is ten million times too slow, for no known reason, and Fe(CO)4 with H2, which changes spin, 20,000 times too fast. Its 20 activation energies are off by 7 kJ/mol (42%), which missed. In that order CCSD(T), which lacks that Ti case, is off by 6%, 16%, elevenfold, eightfold and 21%. Four more cases have no calculated rate. Nearly all the rates are of silanes and germanes, and none is of Mo, W, Ru, Rh or Ir, nor of an exchange between centres, a silylation, an addition to an oxo or a transfer of O.", "In 47 random cases with a rate, most of them small, a separate search from other random starts gave one over ten times higher in 1 (2%), by 300,000 times, and over ten times lower in 2.", "DFT refines only the potential's lowest saddle for a stage, unless that fails. "], "molecules": {"Hf(N(CH3)2)3Cp": {"spin": "singlet", "reacting_bonds": ["Hf–C 2.51 Å, order 0.35; summed over that group's 5 donor atoms, 1.60"], "charges_e": ["Hf +0.63"], "dipole_D": 0.23, "symmetry_number": 1}, "N2H4": {"spin": "singlet", "reacting_bonds": ["H–N 1.02 Å, order 0.99"], "dipole_D": 2.04, "symmetry_number": 2}, "Hf(N(CH3)2)3(NH2NH)": {"spin": "singlet", "reacting_bonds": ["Hf–N 2.06 Å, order 0.93; summed over that group's 2 donor atoms, 1.20"], "charges_e": ["Hf +0.68"], "dipole_D": 2.67, "symmetry_number": 1}, "CpH": {"spin": "singlet", "reacting_bonds": ["H–C 1.11 Å, order 0.92"], "dipole_D": 0.49, "symmetry_number": 2}}, "reaction_enthalpy_at_298_K_kJ_mol": {"ωB97M-V": 55.3, "PW6B95-D3(BJ)": 63.3, "PBE0-D3(BJ)": 54.7, "r²SCAN-D4": 49.9, "range": "13.4 kJ/mol, 24% of their mean size", "signs": "agree"}, "of_which_zero_point_kJ_mol": -7.4, "reaction_entropy_at_298_K_J_mol_K": 29.1, "ωB97M-V_reaction_free_energy_at_1_bar_kJ_mol": {"100 °C": 44.6, "200 °C": 41.9, "300 °C": 39.3, "400 °C": 36.7}, "paths": [{"whole_spin": "singlet", "tries": 200, "path": "The lowest found. A lower one may exist.", "stages": [{"saddle_between": "the reactants' complex and the products' complex, by descents on the potential, whose saddle is like this one", "imaginary_mode_cm-1": "1099i", "enthalpy_over_the_free_reactants_at_298_K_kJ_mol": {"ωB97M-V": 82.0, "PW6B95-D3(BJ)": 81.9, "PBE0-D3(BJ)": 68.2, "r²SCAN-D4": 56.6, "range": "25.4 kJ/mol, 35% of their mean size", "signs": "agree"}, "of_which_zero_point_kJ_mol": -11.7, "entropy_at_298_K_J_mol_K": -178.2, "parting": ["Hf–C 2.99 Å, order 0.20; summed over that group's 5 donor atoms, 0.40", "H–N 1.42 Å, order 0.33"], "forming": ["Hf–N 2.18 Å, order 0.63; summed over that group's 2 donor atoms, 0.94", "H–C 1.32 Å, order 0.58"], "charge_on_the_first_reactants_atoms_e": -0.12, "structure_Å": "Hf 0.00 0.00 0.00; C 0.25 -2.85 -1.10; H 0.94 -3.14 -1.92; H 0.83 -2.86 -0.16; H -0.53 -3.64 -1.04; N -0.32 -1.54 -1.33; C -1.00 -1.46 -2.60; H -1.85 -2.17 -2.66; H -1.40 -0.45 -2.77; H -0.33 -1.69 -3.45; C 0.83 2.57 -1.70; H 1.84 2.25 -1.41; H 0.67 3.59 -1.28; H 0.81 2.67 -2.81; N -0.16 1.63 -1.23; C -1.51 2.03 -1.56; H -2.24 1.31 -1.15; H -1.67 2.08 -2.65; H -1.77 3.02 -1.13; C 2.82 -0.38 -0.70; H 3.65 0.36 -0.65; H 2.24 -0.16 -1.61; H 3.27 -1.38 -0.83; N 1.97 -0.31 0.48; C 2.66 -0.65 1.69; H 3.50 0.04 1.90; H 1.98 -0.61 2.55; H 3.10 -1.67 1.65; C -1.85 2.50 2.39; H -2.82 2.96 2.18; C -1.62 1.40 3.32; H -2.26 1.18 4.18; C -0.19 1.16 3.29; H 0.34 0.45 3.94; C 0.36 1.91 2.27; H 1.41 1.93 1.98; C -0.68 2.76 1.72; H -0.54 3.47 0.91; N -0.90 -1.40 1.71; H -1.20 -2.32 1.40; H -0.82 -1.38 2.72; N -1.76 -0.35 1.24; H -2.69 -0.70 1.02; H -1.85 0.52 2.35"}], "lowest_complexes_found": [{"what": "the reactants' complex", "enthalpy_over_the_free_reactants_at_298_K_kJ_mol": {"ωB97M-V": -43.3, "PW6B95-D3(BJ)": -39.8, "PBE0-D3(BJ)": -35.8, "r²SCAN-D4": -39.6, "range": "7.5 kJ/mol, 19% of their mean size", "signs": "agree"}, "entropy_at_298_K_J_mol_K": -187.5, "parting": ["Hf–C 2.51 Å, order 0.35; summed over that group's 5 donor atoms, 1.70", "H–N 1.01 Å, order 0.95"], "forming": ["Hf–N 2.52 Å, order 0.33; summed over that group's 2 donor atoms, 0.36", "H–C 2.94 Å, order 0.00"], "charge_on_the_first_reactants_atoms_e": -0.16}]}], "rates": {"°C": [100, 200, 300, 400], "log10_rate_constant_cm3_per_molecule_and_s": {"ωB97M-V": [-26.9, -24.5, -22.8, -21.6], "PW6B95-D3(BJ)": [-26.9, -24.5, -22.8, -21.6], "PBE0-D3(BJ)": [-25.0, -23.0, -21.6, -20.6], "r²SCAN-D4": [-23.4, -21.7, -20.5, -19.7], "range": [3.5, 2.8, 2.3, 1.9]}, "ωB97M-V_log10_chance_per_collision": [-17.5, -15.1, -13.5, -12.4], "ωB97M-V_limited_at_300_°C_by": "a saddle", "ωB97M-V_tunnelling_factor_at_the_highest_saddle": [2.3, 1.6, 1.4, 1.3]}, "run_times": ["search over shapes, conformers and spins, with the learned potential OrbMol-v2, 2 runs (33 to 38 atoms): 129 to 230 s each on 16 vCPUs (AMD EPYC, Intel Xeon).", "ωB97X-D3(BJ) relaxations and vibrations, and single points in four functionals, in PySCF, 2 runs (33 to 38 atoms): 4,917 to 7,710 s each on 16 vCPUs (AMD EPYC, Intel Xeon).", "search over shapes, conformers and spins, with the learned potential OrbMol-v2, 2 runs (6 to 11 atoms): 16 to 20 s each on 4 vCPUs (AMD EPYC).", "ωB97X-D3(BJ) relaxations and vibrations, and single points in four functionals, in PySCF, 2 runs (6 to 11 atoms): 35 to 154 s each on 4 vCPUs (AMD EPYC).", "search for a reaction's path, with the learned potential OrbMol-v2 (44 atoms): 3,378 s on 16 vCPUs (AMD EPYC).", "ωB97X-D3(BJ) saddle search and vibrations, and single points in four functionals, in PySCF (44 atoms): 7,511 s on 32 vCPUs (Intel Xeon).", "ωB97X-D3(BJ) relaxation of a complex, its vibrations, and single points in four functionals, in PySCF (44 atoms): 15,909 s on 32 vCPUs (Intel Xeon).", "search for a reaction's path, with the learned potential OrbMol-v2 (44 atoms): 2,681 s on 32 vCPUs (AMD EPYC)."]}